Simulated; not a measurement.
{"title": "Ordered monolayers of R–SH (R = phenyl) on bare Ni(111)", "method": "Plane-wave PAW DFT in VASP 6.6.1, at 0 K with no vibrations. rev-vdW-DF2 relaxed the structures, and r²SCAN+rVV10, optB88-vdW and BEEF-vdW are single points on those. The three vdW-DFs use VASP's recommended PAW datasets at 500 eV, and r²SCAN+rVV10 harder ones at 600 eV. The single points have real-space projectors, a dipole correction and on a metal a finer mesh of k-points than the relaxations. Smearing is Gaussian, of 0.15 eV on a metal and otherwise 0.03, and energies are extrapolated to none. At each density, rigid molecules with extended chains were packed from random starts, the learned potential PET-MAD-S with D3 relaxed and varied the best of those, and DFT relaxed the lowest few. The free molecule is the lowest of up to four conformers, with its chain extended. Further searches started with a ring lying flat on the face, and at each density also with an upright molecule beside it. That one had to stay bound to the face. The face is a ferromagnet, with collinear spins.", "known_errors": "This kind of calculation missed our marks against measured monolayers, each of which was compared at its measured density, or else at the one with the lowest energy per molecule. For 33 layers the change of work function was off by 0.5 to 0.6 eV (69 to 87%, by the functional), mostly too negative, which is about as poor as guessing one value. Only 8 of those were measured from a clean face, and there rev-vdW-DF2 was off by 0.4 eV (56%). The tilts of 22 were off by 23° (109%), mostly too large. The thicknesses of 13 were off by 18%, and the densities of 18 by 19%, both mostly too small. The energies are unchecked. A second, harder search of 55 random layers found a packing over 0.1 eV lower for 3 of them, by up to 0.3 eV (16%). It moved their changes of work function, which depend strongly on the packing, by about 0.14 eV (12%) on average, and by up to 1.6 eV. Finer k-points moved 16 layers' energies by at most 0.02 eV (0.3% on average). The layer is a perfect crystal with at most three molecules in its cell, on a flat face. So small a cell can space the heads unevenly, which overstates a layer's crowding. A real layer has disordered chains, domains and pinholes, and may rebuild the face, as thiolates do on Cu, Ag and Au by binding adatoms. The search started from the stated form of the head, with acidic protons free to move, so another form may be lower. No barrier to forming the layer, or to its falling apart, was calculated. The energies leave out the entropy that a gas loses on binding, and any solvent, so they don't by themselves say which density forms. ", "face": {"name": "bare Ni(111)", "made": "The slab was cut from the bulk crystal, with 4 atomic layers. The lowest 2 are held at the bulk's places. It keeps the lattice constants of r²SCAN+rVV10, and was relaxed again in each layer's own cell."}, "molecule": {"formula": "C₆H₆S", "smiles": "Sc1ccccc1", "R": "phenyl"}, "equation": "R–SH → RS* + ½ H₂", "notation": "* marks what is on the face, and a negative energy is downhill from the clean face and the gas. A tilt is from the face's normal, and the thickness runs from the clean face's highest atom to each molecule's highest, both other than H, and is averaged over the cell's molecules. The change of work function is that of the vacuum level over the face, against that under the slab. The change of moment is the whole cell's spin less the clean slab's, and is uncertain by about 0.2 μB, a third of a thiolate's.", "layers": [{"molecules_per_nm²": 4.81, "area_per_molecule_Å²": 20.8, "molecules_in_the_cell": 2, "k_points": "5×8, and 4×6 in r²SCAN+rVV10", "energy_of_the_equation_per_molecule_eV": {"rev-vdW-DF2": -1.9, "r²SCAN+rVV10": -2.11, "optB88-vdW": -1.96, "BEEF-vdW": -1.32}, "energy_per_area_in_rev-vdW-DF2_eV_per_nm²": -9.1, "change_of_work_function_eV": {"rev-vdW-DF2": -1.94, "r²SCAN+rVV10": -1.8, "optB88-vdW": -1.88, "BEEF-vdW": -1.73}, "change_of_moment_per_molecule_μB": {"rev-vdW-DF2": -0.4, "r²SCAN+rVV10": -0.6, "optB88-vdW": -0.4, "BEEF-vdW": -0.3}, "work_function_of_the_clean_slab_eV": {"rev-vdW-DF2": 5.36, "r²SCAN+rVV10": 5.03, "optB88-vdW": 5.38, "BEEF-vdW": 5.28}, "tilt_of_each_tail_degrees": [26, 26], "thickness_Å": 5.8, "each_molecule's_bonds_to_the_face_Å": ["S–Ni 2.16, S–Ni 2.20, S–Ni 2.23", "S–Ni 2.16, S–Ni 2.20, S–Ni 2.23"], "packings_relaxed_with_the_potential": 69, "DFT's_other_packings_above_it_eV_per_molecule": [0.02, 0.03]}, {"molecules_per_nm²": 3.85, "area_per_molecule_Å²": 26.0, "molecules_in_the_cell": 2, "k_points": "4×10, and 3×7 in r²SCAN+rVV10", "energy_of_the_equation_per_molecule_eV": {"rev-vdW-DF2": -2.0, "r²SCAN+rVV10": -2.22, "optB88-vdW": -1.95, "BEEF-vdW": -1.17}, "energy_per_area_in_rev-vdW-DF2_eV_per_nm²": -7.7, "change_of_work_function_eV": {"rev-vdW-DF2": -1.71, "r²SCAN+rVV10": -1.58, "optB88-vdW": -1.66, "BEEF-vdW": -1.52}, "change_of_moment_per_molecule_μB": {"rev-vdW-DF2": -0.7, "r²SCAN+rVV10": -0.9, "optB88-vdW": -0.7, "BEEF-vdW": -0.6}, "work_function_of_the_clean_slab_eV": {"rev-vdW-DF2": 5.37, "r²SCAN+rVV10": 5.01, "optB88-vdW": 5.39, "BEEF-vdW": 5.28}, "tilt_of_each_tail_degrees": [68, 28], "thickness_Å": 4.7, "each_molecule's_bonds_to_the_face_Å": ["C–Ni 2.15, S–Ni 2.17, C–Ni 2.17, C–Ni 2.18, S–Ni 2.20, C–Ni 2.23, C–Ni 2.27, S–Ni 2.60", "S–Ni 2.16, S–Ni 2.19, S–Ni 2.28"], "packings_relaxed_with_the_potential": 71, "DFT's_other_packings_above_it_eV_per_molecule": [0.05, 0.08], "doubts": ["Some of these results are doubtful; see the notes after them."], "notes_on_the_results": {"doubts": ["A ring has leant over, and binds the metal through its own carbons, so its values are unlike an upright layer's, which in BEEF-vdW is often the lower."]}}, {"molecules_per_nm²": 3.21, "area_per_molecule_Å²": 31.2, "molecules_in_the_cell": 2, "k_points": "5×6, and 4×4 in r²SCAN+rVV10", "energy_of_the_equation_per_molecule_eV": {"rev-vdW-DF2": -2.35, "r²SCAN+rVV10": -2.57, "optB88-vdW": -2.22, "BEEF-vdW": -1.41}, "energy_per_area_in_rev-vdW-DF2_eV_per_nm²": -7.5, "change_of_work_function_eV": {"rev-vdW-DF2": -1.81, "r²SCAN+rVV10": -1.64, "optB88-vdW": -1.75, "BEEF-vdW": -1.6}, "change_of_moment_per_molecule_μB": {"rev-vdW-DF2": -0.9, "r²SCAN+rVV10": -1.3, "optB88-vdW": -0.9, "BEEF-vdW": -0.8}, "work_function_of_the_clean_slab_eV": {"rev-vdW-DF2": 5.36, "r²SCAN+rVV10": 5.02, "optB88-vdW": 5.38, "BEEF-vdW": 5.28}, "tilt_of_each_tail_degrees": [87, 5], "thickness_Å": 4.2, "each_molecule's_bonds_to_the_face_Å": ["C–Ni 1.98, C–Ni 2.02, C–Ni 2.08, C–Ni 2.09, C–Ni 2.11, S–Ni 2.21, S–Ni 2.21, C–Ni 2.23, C–Ni 2.41, S–Ni 2.75", "S–Ni 2.15, S–Ni 2.16, S–Ni 2.19"], "packings_relaxed_with_the_potential": 53, "doubts": ["Some of these results are doubtful; see the notes after them."], "notes_on_the_results": {"doubts": ["A ring has leant over, and binds the metal through its own carbons, so its values are unlike an upright layer's, which in BEEF-vdW is often the lower."]}}], "between_the_densities": {"molecules_per_nm²_with_the_lowest_energy_per_molecule": {"rev-vdW-DF2": 3.21, "r²SCAN+rVV10": 3.21, "optB88-vdW": 3.21, "BEEF-vdW": 3.21}, "one_density_is_within_0.05_eV_of_the_lowest_in_every_method": true, "energy_of_each_added_molecule_eV": {"from 3.21 to 3.85 per nm²": {"rev-vdW-DF2": -0.3, "r²SCAN+rVV10": -0.5, "optB88-vdW": -0.6, "BEEF-vdW": 0.0}, "from 3.85 to 4.81 per nm²": {"rev-vdW-DF2": -1.5, "r²SCAN+rVV10": -1.7, "optB88-vdW": -2.0, "BEEF-vdW": -1.9}}, "note": "An added molecule's energy is a small difference between two layers, which magnifies their errors several times."}, "structure_of_one_layer": {"molecules_per_nm²": 4.81, "cell_Å": [[-7.351, 4.244, 0.0], [-2.45, -4.244, 0.0], [0.0, 0.0, 30.0]], "atoms_Å": ["Ni -6.13 -0.71 1.00 held", "Ni -4.90 -1.41 3.00 held", "Ni -3.67 -2.13 5.03", "Ni -2.48 -2.84 7.07", "Ni -2.45 -2.83 1.00 held", "Ni -8.58 0.71 3.00 held", "Ni -7.35 -0.00 5.03", "Ni -6.14 -0.68 7.07", "Ni -3.68 -0.71 1.00 held", "Ni -2.45 -1.41 3.00 held", "Ni -8.58 2.12 5.02", "Ni -7.31 1.43 7.09", "Ni -4.90 1.41 1.00 held", "Ni -3.68 0.71 3.00 held", "Ni -2.46 0.01 5.04", "Ni -1.23 -0.72 6.99", "Ni -7.35 1.41 1.00 held", "Ni -6.13 0.71 3.00 held", "Ni -4.90 0.00 5.01", "Ni -3.65 -0.69 7.05", "Ni -1.23 -0.71 1.00 held", "Ni -7.35 2.83 3.00 held", "Ni -6.14 2.13 5.04", "Ni -4.89 1.42 6.98", "Ni -2.45 1.41 1.00 held", "Ni -1.23 0.71 3.00 held", "Ni -7.35 4.24 5.01", "Ni -8.58 -0.74 7.05", "Ni -6.13 3.54 1.00 held", "Ni -4.90 2.83 3.00 held", "Ni -3.67 2.13 5.02", "Ni -4.89 -2.87 7.09", "S -8.55 0.64 8.72", "C -8.40 -0.22 10.30", "C -8.24 -1.61 10.39", "C -8.15 -2.20 11.65", "C -8.22 -1.43 12.82", "C -8.38 -0.04 12.71", "C -8.48 0.56 11.46", "H -8.19 -2.22 9.48", "H -8.02 -3.28 11.73", "H -8.14 -1.90 13.80", "H -8.43 0.58 13.61", "H -8.61 1.64 11.37", "S -4.83 -1.40 8.72", "C -4.01 -1.10 10.30", "C -2.73 -0.55 10.40", "C -2.17 -0.33 11.66", "C -2.88 -0.66 12.82", "C -4.16 -1.21 12.71", "C -4.73 -1.43 11.46", "H -2.17 -0.29 9.49", "H -1.17 0.09 11.73", "H -2.43 -0.49 13.80", "H -4.72 -1.48 13.61", "H -5.73 -1.86 11.37"]}, "run_times": ["rev-vdW-DF2 relaxation of a molecule in VASP, with the learned potential PET-MAD-S choosing the steps (13 atoms): 258 s on 32 vCPUs (AMD EPYC).", "single points of a molecule in VASP, in rev-vdW-DF2, optB88-vdW, BEEF-vdW (13 atoms): 193 s on 32 vCPUs (AMD EPYC).", "single points of a molecule in VASP, in r²SCAN+rVV10 (13 atoms): 223 s on 32 vCPUs (AMD EPYC).", "rev-vdW-DF2 relaxation of a molecule in VASP, with the learned potential PET-MAD-S choosing the steps (2 atoms): 160 s on 8 vCPUs (AMD EPYC).", "single points of a molecule in VASP, in rev-vdW-DF2, optB88-vdW, BEEF-vdW (2 atoms): 206 s on 8 vCPUs (AMD EPYC).", "single points of a molecule in VASP, in r²SCAN+rVV10 (2 atoms): 183 s on 8 vCPUs (AMD EPYC).", "search over packings with the learned potential PET-MAD-S and D3, 5 runs (56 to 72 atoms): 229 to 430 s each on 32 vCPUs (AMD EPYC, Intel Xeon).", "rev-vdW-DF2 relaxation in VASP, with the learned potential PET-MAD-S choosing the steps, 7 runs (56 to 72 atoms): 2,775 to 10,612 s each on 32 vCPUs (AMD EPYC, Intel Xeon).", "rev-vdW-DF2 relaxation in VASP, with the learned potential PET-MAD-S choosing the steps, 14 runs (24 to 48 atoms): 978 to 5,397 s each on 16 vCPUs (AMD EPYC, Intel Xeon).", "single points in VASP, in rev-vdW-DF2, optB88-vdW, BEEF-vdW, with spin, 12 runs (32 to 72 atoms): 4,040 to 10,618 s each on 32 vCPUs (AMD EPYC, Intel Xeon).", "single points in VASP, in r²SCAN+rVV10, with spin, 6 runs (32 to 72 atoms): 7,959 to 26,316 s each on 32 vCPUs (AMD EPYC).", "search over packings with the learned potential PET-MAD-S and D3, 2 runs (36 atoms): 159 to 223 s each on 16 vCPUs (AMD EPYC)."]}